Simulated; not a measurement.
{"title": "Diffusion of Cl through RhAl, as an interstitial", "series": ["Cl in intermetallic compounds, between the sites", "Light impurities in RhAl, between the sites"], "method": "Plane-wave PAW DFT in VASP 6.6.1, in a neutral periodic cell of the ideal crystal, of fixed size, with no spin–orbit coupling. The supercells have no spin, though PBEsol tested the guest's main structures for a moment. The learned potentials PET-OMat-S 1.0 and PET-MAD-S 1.6 proposed structures and shaped the optimiser's steps, and give none of the values. r²SCAN relaxed them with quicker settings: a coarse 2×2×2 k-mesh, a smearing of 0.2 eV, a cutoff of 400 eV, and softer PAW datasets, some with fewer semicore shells. Those also gave the guest's force constants, by central differences with the host held still. Its final energies are single points at 500 eV, with the recommended or harder datasets, on a 5×5×5 mesh in the coarse mesh's density (Harris's energy), extrapolated from a smearing of 0.1 eV to none. For those each structure was given any symmetry that it had within 0.1 Å, and stretched to those datasets' lattice, which was relaxed at 800 eV. r²SCAN+rVV10, PBEsol and RPBE gave single points at those structures on the coarse mesh, stretched to each one's own lattice (for r²SCAN+rVV10 only to first order, by the pressure), and take r²SCAN's correction for the mesh and its force constants. Each relaxed its own gases and elements.", "search": "Between them the potentials found 3 forms and tried 62 paths. r²SCAN's runs on those that could matter numbered 6 for single points, 2 for relaxations and 1 for searches for saddles. Each new saddle that converged was followed down to its ends. Twenty random cases were searched again, harder and from another seed but with the same potentials. They gave no path that was over 0.02 eV (1%) lower. The guest may push out a host atom that stays near, but the crystal has no other defect. In a real film, grain boundaries are often much faster than the lattice.", "definitions": "A migration barrier is the highest saddle of the lowest path found on which the guest can travel without end in those directions, over its lowest form. Directions are on the conventional cell's three axes. The diffusivity is a lone interstitial's, from harmonic transition-state theory for each hop found, summed over the crystal's network of them. It counts only the guest's own vibrations, and leaves out the host's, tunnelling, recrossing, expansion, melting and changes of phase. The theory fails where a barrier is under a few kT, and an error of 0.1 eV is 0.75 decades at 400 °C. The activation energy and D₀ are those of the tangent to ln D against 1/kT. The permeability is the interstitials' steady flux times a film's thickness, with 1 bar of each named gas on one side and no guest on the other. It assumes a dilute solution, surfaces in equilibrium with the gases, and that no compound of the guest forms, so under a reactive gas it's only a coefficient, to be scaled down to the guest's real activity. A relaxation volume is the defect's swelling of the crystal at a fixed shape: the rise in the cell's pressure times its volume, over the bulk modulus for an even scaling of the perfect crystal. A free crystal's can differ much where the crystal is anisotropic or its atoms shift under pressure, and a small one even in sign. The strain energy is roughly what the even swelling would release, and hasn't been taken off.", "known_errors": "We found no sound measurement for this sort of guest and host, so these values are unchecked. In tests, a still finer mesh moved barriers by up to 0.04 eV (3%) in eight cases, harder datasets at 600 eV by up to 0.01 eV (1%) in six, and a self-consistent density by as much in five. The fine mesh's own correction can be 0.2 eV (about 10%), so the path that the coarse one chose may not be quite the lowest. The cell's size wasn't tested. Relaxation volumes come from the coarse mesh, and were up to 12% off for five interstitials, and probably about 20% for copper's vacancy, though one doubtful test gave 50%. A hop that seemed to lie well under the highest had only one single point, which can miss its top.", "doubts": ["Some of these results are doubtful; see the notes after them."], "host": {"name": "RhAl", "structure": "CsCl type", "space_group": "Pm-3m (221)", "r²SCAN lattice constants, Å": [2.979, 2.979, 2.979], "r²SCAN bulk modulus, under a uniform stretch with no relaxation, GPa": 214, "supercell": "108 sites, about 13 Å or more from their images", "formation energy, eV per atom": {"r²SCAN": -1.17, "r²SCAN+rVV10": -1.16, "PBEsol": -1.09, "RPBE": -1.07}, "r²SCAN mean Bader charges, e": {"Rh": -2.08, "Al": 2.08}}, "traps": "In r²SCAN, the Al vacancy binds this guest by 4.35 eV. In r²SCAN, the Rh vacancy binds this guest by 4.34 eV. With vacancies in equilibrium, r²SCAN has at most about 10^-19 of the guests as interstitials at 400 °C. So a measured diffusivity would be that much lower, unless the guest moves faster with vacancies, which wasn't calculated. Such traps lower the effective diffusivity, but not the steady permeation by interstitials.", "values": {"migration barrier in all three dimensions, eV": {"static": {"r²SCAN": 0.4, "r²SCAN+rVV10": 0.4, "PBEsol": 0.37, "RPBE": 0.36}, "with zero-point energies": {"r²SCAN": 0.38, "r²SCAN+rVV10": 0.39, "PBEsol": 0.36, "RPBE": 0.34}}, "agreement": "r²SCAN, r²SCAN+rVV10, PBEsol and RPBE put the lowest static barrier from 0.36 to 0.40 eV, a spread of 10% of r²SCAN's value.", "diffusivity": {"log₁₀ D, with D in m²/s": {"100 °C": {"r²SCAN": -12.3, "r²SCAN+rVV10": -12.3, "PBEsol": -11.9, "RPBE": -11.8}, "400 °C": {"r²SCAN": -9.9, "r²SCAN+rVV10": -9.9, "PBEsol": -9.7, "RPBE": -9.6}, "800 °C": {"r²SCAN": -8.8, "r²SCAN+rVV10": -8.8, "PBEsol": -8.7, "RPBE": -8.6}}, "activation energy at 400 °C, eV": {"r²SCAN": 0.4, "r²SCAN+rVV10": 0.4, "PBEsol": 0.37, "RPBE": 0.36}, "log₁₀ D₀ at 400 °C, with D₀ in m²/s": {"r²SCAN": -6.9, "r²SCAN+rVV10": -6.9, "PBEsol": -6.9, "RPBE": -6.9}}, "log₁₀ of the permeability, in atoms m⁻¹ s⁻¹": {"under Cl₂": {"100 °C": {"r²SCAN": -85.6, "r²SCAN+rVV10": -84.9, "PBEsol": -78.1, "RPBE": -79.8}, "400 °C": {"r²SCAN": -39.5, "r²SCAN+rVV10": -39.1, "PBEsol": -35.4, "RPBE": -36.4}, "800 °C": {"r²SCAN": -18.1, "r²SCAN+rVV10": -17.9, "PBEsol": -15.5, "RPBE": -16.2}}, "under HCl and H₂": {"100 °C": {"r²SCAN": -98.9, "r²SCAN+rVV10": -98.1, "PBEsol": -90.9, "RPBE": -92.3}, "400 °C": {"r²SCAN": -47.1, "r²SCAN+rVV10": -46.7, "PBEsol": -42.7, "RPBE": -43.4}, "800 °C": {"r²SCAN": -23.0, "r²SCAN+rVV10": -22.7, "PBEsol": -20.2, "RPBE": -20.7}}}}, "the lowest form, in r²SCAN": {"form": "The guest lies 1.61 Å from the nearest site, which is one of Al.", "guest's nearest atoms' distances, Å": {"Al": [2.1, 2.1], "Rh": [2.2, 2.2, 2.7, 2.7]}, "guest's Bader charge, e": -1.01, "guest's Bader volume, Å³": 14.4, "quanta of the guest's vibrations, meV": [37, 47, 53], "relaxation volume, Å³": 27.2, "strain energy of the fixed cell, eV": 0.35, "atoms around the guest (x y z from it, Å)": "Al -0.79 0.00 1.95; Al -0.79 0.00 -1.95; Rh 1.09 -1.91 0.00; Rh 1.09 1.91 0.00; Rh -2.21 1.54 0.00; Rh -2.21 -1.54 0.00; Al 2.42 0.00 -1.47; Al 2.42 0.00 1.47; Al -0.62 -3.01 -1.49; Al -0.62 -3.01 1.49; Al -0.62 3.01 -1.49; Al -0.62 3.01 1.49; Rh 0.90 1.51 2.98; Rh 0.90 -1.51 2.98; Rh 0.90 1.51 -2.98; Rh 0.90 -1.51 -2.98"}, "the highest saddle for travel in all three dimensions, in r²SCAN": {"on a hop in which": "the guest moves 1.26 Å", "form": "The guest lies 1.56 Å from the nearest site, which is one of Rh.", "guest's nearest atoms' distances, Å": {"Al": [2.1, 2.34, 2.34, 2.69], "Rh": [2.14, 2.14]}, "guest's Bader charge, e": -1.09, "guest's Bader volume, Å³": 14.8, "quanta of the guest's vibrations across the path, meV": [47, 61], "relaxation volume, Å³": 27.4, "strain energy of the fixed cell, eV": 0.35, "atoms around the guest (x y z from it, Å)": "Al -1.48 0.00 1.48; Rh 0.41 -2.06 -0.41; Rh 0.41 2.06 -0.41; Al -1.24 0.00 -1.98; Al 1.98 0.00 1.24; Al 1.90 0.00 -1.90; Rh -2.65 1.53 -0.34; Rh 0.34 1.53 2.65; Rh -2.65 -1.53 -0.34; Rh 0.34 -1.53 2.65; Al -1.19 -3.06 1.19; Al -1.19 3.06 1.19"}, "path": {"about": "These hops can be repeated without end, with any steps between forms that differ by under 0.35 Å, which are taken to have no barrier and aren't listed. Energies here are r²SCAN's with the quicker settings, which can be 0.1 eV or more off, over form A, which is the lowest. A form with no energy wasn't fully relaxed in DFT, and its shape may be a learned potential's.", "forms": {"A": {"energy, eV": 0.0, "form": "The guest lies 1.61 Å from the nearest site, which is one of Al.", "guest's nearest atoms' distances, Å": {"Al": [2.1, 2.1], "Rh": [2.2, 2.2, 2.7, 2.7]}}}, "hops": [{"from": "A", "to": "A", "in which": "the guest moves 1.26 Å", "top, eV": 0.36}]}, "notes_on_the_results": {"doubts": ["The fixed cell holds 0.35 eV of strain with the lowest interstitial, and in a larger one its energy would probably be lower by half of that or more.", "The fixed cell holds 0.35 eV of strain with the highest saddle, and in a larger one its energy would probably be lower by half of that or more."]}, "run_times": ["a perfect crystal, relaxed in r²SCAN in VASP, 4 runs (1 to 2 atoms): 44 to 87 s each on 32 vCPUs (AMD EPYC, Intel Xeon).", "a perfect crystal, relaxed in PBEsol in VASP, 3 runs (1 to 2 atoms): 27 to 45 s each on 32 vCPUs (AMD EPYC).", "a perfect crystal, relaxed in RPBE in VASP, 3 runs (1 to 2 atoms): 27 to 59 s each on 32 vCPUs (AMD EPYC).", "a perfect crystal, relaxed in r²SCAN+rVV10 in VASP, 3 runs (1 to 2 atoms): 52 to 92 s each on 32 vCPUs (AMD EPYC).", "a reference gas, relaxed in r²SCAN in VASP, with its vibrations, 3 runs (2 atoms): 197 to 272 s each on 16 vCPUs (AMD EPYC).", "a reference gas, relaxed in PBEsol in VASP, with its vibrations, 3 runs (2 atoms): 118 to 195 s each on 16 vCPUs (AMD EPYC).", "a reference gas, relaxed in RPBE in VASP, with its vibrations, 3 runs (2 atoms): 90 to 118 s each on 16 vCPUs (AMD EPYC).", "a reference gas, relaxed in r²SCAN+rVV10 in VASP, with its vibrations, 3 runs (2 atoms): 550 to 918 s each on 16 vCPUs (AMD EPYC).", "single points in r²SCAN and r²SCAN+rVV10 in VASP, with Bader charges by critic2, and r²SCAN's levels on the fine mesh, 3 runs (108 to 109 atoms): 2,044 to 6,288 s each on 32 vCPUs (AMD EPYC).", "a PBEsol single point in VASP, on the coarse mesh, 3 runs (108 to 109 atoms): 608 to 939 s each on 16 vCPUs (AMD EPYC, Intel Xeon).", "a RPBE single point in VASP, on the coarse mesh, 3 runs (108 to 109 atoms): 743 to 1,059 s each on 16 vCPUs (AMD EPYC, Intel Xeon).", "a search for forms and paths with the learned potential PET-OMat-S 1.0, which only proposes structures (109 atoms): 659 s on 8 vCPUs (Intel Xeon).", "a search for forms and paths with the learned potential PET-MAD-S 1.6, which only proposes structures (109 atoms): 360 s on 8 vCPUs (Intel Xeon).", "the choice of the next runs, with any further paths from the learned potential PET-OMat-S 1.0, 3 runs: 2 to 4 s each on 4 vCPUs (AMD EPYC).", "a r²SCAN single point in VASP, to screen a proposed structure, 6 runs (109 atoms): 379 to 879 s each on 16 vCPUs (AMD EPYC, Intel Xeon).", "a r²SCAN relaxation in VASP, with the guest's force constants, 2 runs (109 atoms): 2,127 to 2,622 s each on 32 vCPUs (AMD EPYC).", "a r²SCAN search for a saddle in VASP, with the guest's force constants and a descent to its ends (109 atoms): 2,000 s on 32 vCPUs (AMD EPYC).", "PBEsol single points in VASP, with and without spin, 2 runs (109 atoms): 1,197 to 1,365 s each on 16 vCPUs (AMD EPYC, Intel Xeon)."]}